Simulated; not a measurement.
{"series": "Adsorption of oxidants on zinc-blende ZnS(110), with one H₂S for each top Zn, a third of them split into SH and H", "what_changes": "the oxidant", "about": "These values are gathered from the members' own records, and the series may have further members that aren't given here. A pair of members is compared in the methods that have both. The methods disagree on it if two put it in opposite orders, each by more than any stated margin, and it's otherwise too close to tell if one is within that margin. Signs are counted likewise. A percentage is null where the mean size is within the margin. Agreement between methods doesn't show that they're right.", "quantities": [{"quantity": "adsorption energy, in eV", "methods_and_checks": ["Plane-wave PAW DFT, with one adsorbate in a periodic slab's cell. A learned potential proposed the poses, r²SCAN+rVV10 relaxed the best, and the other functionals took its lowest structure, which they relaxed again on metals and left as it was elsewhere, so another form may be lower in them. Each value is for the lowest structure found in which the adsorbate stays whole, counted from the clean slab and the free adsorbate, and is negative for binding. A member that reacted in every start, or in effect in its lowest structure, is missing. Reactions weren't searched for and no barrier was calculated, so a member with no remark on a lower product may be only metastable too. Members can also differ in their cell, as each one's coverage shows, and unlike surfaces in their slab's thickness and in how fully they're ended."], "members": [{"member": "H2O", "note": "0.8 per nm²; hydrogen-bonded; counted from a metastable form of the clean slab; its class is unchecked against measurements", "r²SCAN+rVV10": -0.51, "rev-vdW-DF2": -0.47, "RPBE-D3": -0.43, "HSE06-D3": -0.5, "ωB97M-V": -0.51}, {"member": "O2", "note": "0.8 per nm²; no bond to the surface; counted from another form of the clean slab, 0.06 eV below its first in r²SCAN+rVV10; the search also met a lower product of a reaction, at -2.88 eV in r²SCAN+rVV10; its class is unchecked against measurements", "r²SCAN+rVV10": -0.16, "rev-vdW-DF2": -0.12, "RPBE-D3": -0.1, "HSE06-D3": -0.1, "ωB97M-V": -0.14}, {"member": "O3", "note": "0.8 per nm²; hydrogen-bonded; counted from another form of the clean slab, 0.06 eV below its first in r²SCAN+rVV10; the search also met a lower product of a reaction, at -3.62 eV in r²SCAN+rVV10; its class is unchecked against measurements", "r²SCAN+rVV10": -0.49, "rev-vdW-DF2": -0.47, "RPBE-D3": -0.33, "HSE06-D3": -0.19, "ωB97M-V": -0.06}], "agreement": {"margin": 0.05, "all methods": {"on_each_member's_sign": {"agree": 3, "disagree": 0}, "on_each_pair's_order": {"agree": 1, "disagree": 1, "too_close_to_tell": 1}}, "rev-vdW-DF2 against r²SCAN+rVV10": {"on_each_member's_sign": {"agree": 3, "disagree": 0}, "on_each_pair's_order": {"agree": 2, "disagree": 0, "too_close_to_tell": 1}, "mean_difference": 0.0333, "mean_absolute_difference_as_percent_of_the_mean_size": 8.6, "mean_absolute_difference_in_changes_between_members_as_percent_of_their_mean_size": 5.7}, "RPBE-D3 against r²SCAN+rVV10": {"on_each_member's_sign": {"agree": 3, "disagree": 0}, "on_each_pair's_order": {"agree": 2, "disagree": 0, "too_close_to_tell": 1}, "mean_difference": 0.1, "mean_absolute_difference_as_percent_of_the_mean_size": 25.9, "mean_absolute_difference_in_changes_between_members_as_percent_of_their_mean_size": 28.6}, "HSE06-D3 against r²SCAN+rVV10": {"on_each_member's_sign": {"agree": 3, "disagree": 0}, "on_each_pair's_order": {"agree": 2, "disagree": 0, "too_close_to_tell": 1}, "mean_difference": 0.123, "mean_absolute_difference_as_percent_of_the_mean_size": 31.9, "mean_absolute_difference_in_changes_between_members_as_percent_of_their_mean_size": 82.9}, "ωB97M-V against r²SCAN+rVV10": {"on_each_member's_sign": {"agree": 3, "disagree": 0}, "on_each_pair's_order": {"agree": 1, "disagree": 1, "too_close_to_tell": 1}, "mean_difference": 0.15, "mean_absolute_difference_as_percent_of_the_mean_size": 38.8, "mean_absolute_difference_in_changes_between_members_as_percent_of_their_mean_size": 122.9}}}]}